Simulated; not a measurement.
{"property": "nucleation of a metal on a surface: a small cluster, flat against heaped", "metal": "Cu", "atoms": 3, "substrate": "Mo(110)", "series": ["Cu clusters on Mo(110), by the number of atoms", "Clusters of 3 atoms on Mo(110), by the metal", "Clusters of 3 Cu atoms, by the substrate"], "slab": "The slab was cut from the bulk crystal, and its lowest 48 atoms are held. Its cell has 96 atoms.", "method": "Plane-wave PAW DFT, with a dipole correction, a 3×3 k-mesh and 0.15 eV of Gaussian smearing, from which the energies are extrapolated to none. r²SCAN+rVV10 (cutoff 450 eV) chose the structures. RPBE (420 eV) and PBEsol (420 eV) relaxed those again wherever they give a value, with no wider search. Each of these has its own lattice constant. In the DFT code each final energy had a search for lower electronic states with collinear spins, which doesn't try every magnetic order. There is no spin–orbit, zero-point or thermal term, and no vibrations were calculated. The free atom is in each method's lowest state, which needn't be the real atom's.", "search": "The learned potentials PET-MAD-S v1.6.0 and PET-OMat-S v1.0.0 (with D3) relaxed 200 random, grown and altered starts, and any that split or came within 4.3 Å of its periodic image was dropped. r²SCAN+rVV10 at 450 eV on a 2×2 k-mesh shifted off Γ began to relax 7 of their low structures, and went on with 4, of which 2 had the full settings. A potential also chose some of the relaxations' steps, but every structure here ends on DFT's own forces (at most 0.06 eV/Å, or 0.08 in the other relaxed methods).", "definitions": "A cluster is heaped if an atom sits on top of others, or stands over 1.2 Å above one and clearly further from the slab, so an upright one counts. Any other is called flat, and can be tilted, puckered or even three-dimensional. Either may be a saddle. One under which a bond of the slab has parted counts apart, as reacted. Reactions, alloying and defects weren't searched for. But for their difference, the energies are of the lower of flat and heaped, and a positive binding is a gain.", "known_errors": "This method missed our own marks against measurements. In r²SCAN+rVV10, dimers' binding on metals had a median error of 47% (0.09 eV; always guessing the measured median gives 34%), too strong in 6 of 14, with the right sign in 10 of 11 changes over 0.1 eV. Lone atoms' binding, nearly all on metals, had a median error of 26% (0.53 eV; always guessing the measured median gives 15%), too strong in 21 of 26, with the right sign in 48 of 62 changes over 0.1 eV. Whether the flat cluster of six is the lower gave the observed wetting in 50 of 59 pairs, and wrongly said 'wets' in 9 and 'does not wet' in 0, while guessing that metals alone are wetted gets 50. No nitride, silica or passivated face was among these. A search of twice the effort from another seed, on 25 random pairs of this sort, ended over 0.1 eV lower for 8 of 129 structures and as much higher for 1 (by at most 1.2 eV, or 11% of that one's binding against free atoms). It found 6 forms that the first hadn't, and missed 3. With a denser mesh (and a metal one layer thicker) or a wider sheet, the binding per atom of 12 clusters of four against free atoms moved by at most 0.09 eV (2%). Heaped less flat moved by at most 0.11 eV (10% of its mean size), but for one case whose new search missed the lowest heap, by 2.0 eV.", "energies_eV": {"binding per atom, against lone adatoms": {"r²SCAN+rVV10": 0.2, "RPBE": 0.12, "PBEsol": 0.2}, "binding of the last atom, against a lone adatom": {"r²SCAN+rVV10": 0.34, "RPBE": 0.21, "PBEsol": 0.33}, "energy per atom over the bulk metal": {"r²SCAN+rVV10": 0.18, "RPBE": -0.03, "PBEsol": 0.13}, "binding per atom, against free atoms": {"r²SCAN+rVV10": 3.96, "RPBE": 3.07, "PBEsol": 3.94}}, "agreement_on_the_sign": {"binding per atom, against lone adatoms": "all 3 methods agree"}, "forms_not_found": {"heaped": "The potentials' search gave no heaped structure, so DFT tried none."}, "structures_in_r²SCAN+rVV10": {"surface_cell_ang": [[10.89, -7.7], [7.26, 10.27]], "flat": {"shape": "planar", "raised_atoms": 0, "distances_between_neighbours_ang": [2.49, 2.49, 2.92], "each_atom's_nearest_in_the_slab_ang": ["Mo 2.45, Mo 2.61, Mo 2.81", "Mo 2.45, Mo 2.61, Mo 2.81", "Mo 2.51, Mo 2.51, Mo 2.87"], "heights_over_the_clean_slab's_highest_atom_but_H_ang": [1.95, 1.95, 1.91], "largest_move_of_a_slab_atom_but_H_ang": 0.1, "bader_charge_e": -0.73, "atoms'_Hirshfeld_moments_muB": [0.0, 0.0, 0.0], "moment_of_the_cell_muB": 0.0, "work_function_eV": 4.58, "binding_within_the_cluster_lifted_off_and_frozen_eV": 3.47, "binding_of_that_frozen_cluster_to_the_slab_eV": 8.4, "distance_to_its_periodic_image_ang": 9.7, "atoms_from_its_middle_ang": ["Cu 0.29 1.58 0.01", "Cu -1.39 -0.80 0.01", "Cu 1.10 -0.78 -0.02"], "nearest_slab_atoms_ang": ["Mo -0.74 0.53 -1.94", "Mo 0.16 -2.15 -1.91", "Mo 2.08 0.57 -1.91", "Mo -2.57 -2.09 -1.92", "Mo 1.12 3.12 -1.92", "Mo 2.88 -2.04 -1.88", "Mo -3.42 0.49 -1.89", "Mo -1.60 3.06 -1.89"]}}, "lone_adatom": {"binding_against_the_free_atom_eV": {"r²SCAN+rVV10": 3.75, "RPBE": 2.95, "PBEsol": 3.74}, "in_r²SCAN+rVV10": {"each_atom's_nearest_in_the_slab_ang": ["Mo 2.50, Mo 2.50"], "heights_over_the_clean_slab's_highest_atom_but_H_ang": [1.89], "largest_move_of_a_slab_atom_but_H_ang": 0.05, "bader_charge_e": -0.27, "atoms'_Hirshfeld_moments_muB": [0.0], "moment_of_the_cell_muB": 0.0, "work_function_eV": 4.65}}, "free_atom's_unpaired_electrons": {"r²SCAN+rVV10": 1.0, "RPBE": 1.0, "PBEsol": 1.0}, "bulk_metal_cohesive_energy_eV": {"r²SCAN+rVV10": 4.14, "RPBE": 3.04, "PBEsol": 4.08}, "clean_slab_in_r²SCAN+rVV10": {"work_function_eV": 4.75}, "other_runs": "Those of the lone adatom, the clean slab and the other references are in this pair's record of two atoms, and each smaller cluster's in its own.", "run_times": ["search for a cluster's structures on the learned potential PET-MAD-S v1.6.0 (99 atoms): 483 s on 8 vCPUs (AMD EPYC).", "search for a cluster's structures on the learned potential PET-OMat-S v1.0.0 (99 atoms): 247 s on 8 vCPUs (AMD EPYC).", "r²SCAN+rVV10 points of a first look at a cluster (first steps chosen on PET-MAD-S v1.6.0, corrected to them), in the DFT code, 3 runs (99 atoms): 195 to 342 s each on 8 vCPUs (AMD EPYC, Intel Xeon).", "r²SCAN+rVV10 points of a first look at a cluster (first steps chosen on PET-OMat-S v1.0.0, corrected to them), in the DFT code, 4 runs (99 atoms): 237 to 258 s each on 8 vCPUs (AMD EPYC, Intel Xeon).", "r²SCAN+rVV10 points that relax a cluster (first steps chosen on PET-MAD-S v1.6.0, corrected to them), in the DFT code (99 atoms): 144 s on 8 vCPUs (Intel Xeon).", "r²SCAN+rVV10 points that relax a cluster, with the search for lower states (first steps chosen on PET-MAD-S v1.6.0, corrected to them), in the DFT code (99 atoms): 725 s on 32 vCPUs (Intel Xeon).", "r²SCAN+rVV10 points that relax a cluster, with the search for lower states (first steps chosen on PET-OMat-S v1.0.0, corrected to them), in the DFT code (99 atoms): 679 s on 32 vCPUs (AMD EPYC).", "RPBE points that relax a cluster, with the search for lower states (first steps chosen on PET-MAD-S v1.6.0, corrected to them), in the DFT code (99 atoms): 442 s on 32 vCPUs (Intel Xeon).", "PBEsol points that relax a cluster, with the search for lower states (first steps chosen on PET-MAD-S v1.6.0, corrected to them), in the DFT code (99 atoms): 334 s on 32 vCPUs (AMD EPYC).", "r²SCAN+rVV10 single points of a cluster lifted off its slab, with the search for lower states, in the DFT code (3 atoms): 63 s on 8 vCPUs (AMD EPYC)."]}